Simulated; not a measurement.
{"formula": "NbPt2Se3", "space_group": "P2_1/m", "property": "orbital make-up of the electronic states", "method": {"name": "r²SCAN+rVV10, with Löwdin's projections of the states", "program": "our DFT code", "known_error": "In our tests on 61 crystals, our DFT code and VASP agreed within 0.05 eV on a centre and 1 point on a share nine times in ten, but another choice of orbitals often changes a share by 10 to 60% of itself, and typically moves a centre by 0.1 eV, or by 0.3 for an early metal's d and 0.7 for a metal's p."}, "notes": ["Our DFT code projects the states on free atoms' orbitals, made orthogonal by Löwdin's method, and our own script averages over energy, so counts and shares are approximate.", "A shell's centre is the mean energy of the middle 80% of its filled states, over all its element's atoms, and its marks are the means around their 10% and 90% points. Its count includes its share of the bonds, so a formally empty shell has one too.", "Energies are from the Fermi level, and states are counted down to −12 eV, or −17 for Nb 4d and Se 4p. A shell may have gaps between its marks, so its centre is a mean and needn't be a level. Weight in a distant band can pull a mark far out, and the centre too.", "Densities of states are of both spins, and are converged to about 5%, except beside narrow peaks and in dips. Those at the Fermi level are averaged over about 0.1 eV, so beside a steep edge they take in its tail.", "The rest of the states lies in shells that aren't named, such as most elements' outer s, or in no orbital, as between the atoms. Most metals' empty p shells aren't projected on, so their neighbours' counts and shares take in part of that weight.", "These states are calculated without spin–orbit coupling, which would split Pt 5d and Se 4p."], "caution": "The crystal's structure or ground state is in some doubt; see the notes after the results.", "values": {"filled_shells": {"Pt 5d": {"electrons_per_atom": 8.8, "centre_eV": -3.56, "lower_mark_eV": -5.8, "upper_mark_eV": -1.1}, "Nb 4d": {"electrons_per_atom": 4.1, "centre_eV": -3.23, "lower_mark_eV": null, "upper_mark_eV": -0.7}, "Se 4p": {"electrons_per_atom": 4.3, "centre_eV": -3.69, "lower_mark_eV": -6.2, "upper_mark_eV": -0.9}}, "states_at_the_fermi_level_per_eV_per_atom": 0.39, "mean_states_per_eV_per_atom_in_ranges_from_the_fermi_level": {"−1.5 to 0 eV": 0.65, "−0.3 to 0 eV": 0.47, "0 to 0.3 eV": 0.33, "0 to 1.5 eV": 0.35}, "shares_at_the_fermi_level_percent": {"Se 4p": 39, "Pt 5d": 31, "Nb 4d": 22, "the rest": 8}, "states_at_the_fermi_level_per_eV_per_atom_of_its_element": {"Pt 5d": 0.36, "Nb 4d": 0.51, "Se 4p": 0.31}}, "structure": {"cell": {"a": 7.271, "b": 3.604, "c": 10.689, "beta": 112.65}, "sites": [["Pt", "2e", 0.067, 0.25, 0.4341], ["Pt", "2e", 0.499, 0.25, 0.092], ["Nb", "2e", 0.2671, 0.25, 0.7033], ["Se", "2e", 0.6424, 0.25, 0.8167], ["Se", "2e", 0.6739, 0.25, 0.4792], ["Se", "2e", 0.8809, 0.25, 0.1766]], "relaxed_in": "r²SCAN+rVV10", "starting_structure": "a guess, made by putting other elements into a structure that a learned potential had relaxed, and scaling its cell"}, "ground_state": {"method": "r²SCAN+rVV10", "program": "our DFT code", "energy_above_hull_meV_per_atom": 216, "magnetic_order": "none"}, "notes_on_the_results": {"notes": ["Part of Nb 4d lies far down, among the s bands, which pull its lower mark down to −8.0 eV, so that isn't given as a value.", "Within 1.5 eV of the Fermi level the density of states, per eV and atom and averaged over about 0.1 eV, is highest (0.92) at the upper end of that range. Within 1.5 eV of the Fermi level it is lowest (0.13) at +0.65 eV.", "The remaining notes are on the crystal's structure and ground state.", "The crystal's relaxation moved far from the starting structure."]}, "run_times": {"this_property": ["Our DFT code, r²SCAN+rVV10 single point with density of states (12 atoms, 200 k-points, 1,260-point k-mesh for the density of states): 48 s on 16 vCPUs (AMD EPYC)."]}}